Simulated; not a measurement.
{"material": "Fm-3m TiN(100) on F-43m ScNiSb(100)", "family": "metals on semiconductors and insulators", "design": {"substrate": "ScNiSb", "film": "TiN", "fit": 1}, "method": "One abrupt interface between two stoichiometric slabs in vacuum, at 0 K, with the film strained to the substrate. Indices are on the axes of each space group's standard setting. Each crystal was relaxed beforehand in r²SCAN+rVV10 in VASP. The learned potential PET-MAD ranked its faces and endings, and with D3 chose the arrangement, and but for magnetic metals and some other magnets set the film's thinning and inner displacements and each slab's far face, which DFT holds as they are. r²SCAN+rVV10 in our DFT code (PAW, 480 eV, dipole correction) relaxed up to 6 Å on each side of the interface, and the same atoms of each slab alone, for up to three pairs of endings. The values are those of the pair with the highest work of separation less the cost of its two cuts, which is the potential's less what the bare slabs gain in DFT. Band edges are those of the unstrained bulk crystals in HSE06, plus any spin–orbit shift from r²SCAN in VASP, lined up by the atoms' potentials in each slab's middle, and followed to the interface along any field there.", "check_against_measurements": {"summary": "The barriers were compared with published measurements on 249 pairs, whatever face was measured and with a pair's two barriers related by its measured gap, and were 0.45 eV off for electrons and 0.53 for holes (root mean square), with the largest misses on wide gaps. Their differences between two substrates under one metal beat predicting none, though for electrons only narrowly without the gaps of over 5 eV, but those between two metals on one substrate didn't: they were 0.44 eV off against 0.38, though 70% of those measured at 0.2 eV or more had the right sign. The works were compared with those of 62 pairs, mostly from liquid drops on ceramics or glass and then raised by 28% (the median by which the solid metals' calculated surface energies exceed their liquids' measured surface tensions), and were 0.76 J/m² too high on average, most of all on nitrides, SiC and diamond, and their differences were worse than predicting none (1.04 against 0.54 J/m²). The dipole is unchecked. Where two metals' barriers were calculated to differ by 0.65 eV or more, the measured difference was typically a third of that, so a ranking of metals is the calculation's, and may not hold in real contacts. The 25 electron barriers that were calculated at 0.6 eV or less, with 1.5 eV or more for holes, were 0.5 eV too low on average. About a fifth of the library was added after this comparison: most of its magnets, ordered alloys and semimetals, every crystal of over 24 atoms, and those with Pr, Nd or a noble gas. Eleven electron barriers with those metals, seven of them Cr's, were then 0.77 eV off, or 0.43 without Cr on BN, which was 2.2 eV too low. Three more were stopped unfinished.", "properties": {"electron barrier": {"bar": "missed, with an error in a change of substrate of 0.63 eV, against a bar of 0.40 and 1.31 for predicting no change", "least_change_taken_as_resolved": "0.65 eV"}, "hole barrier": {"bar": "missed, with an error in a change of substrate of 0.80 eV, against a bar of 0.40 and 1.71 for predicting no change", "least_change_taken_as_resolved": "0.8 eV"}}, "failed": {"a barrier's change between two metals on one substrate": "an error of 0.44 eV, against a bar of 0.40 and 0.38 for predicting no change", "work of separation": "an error in a change of 1.04 J/m², against a bar of 0.45 and 0.54 for predicting no change"}}, "known_limit": "Against measurements of liquid metals on crystals with a gap, this method's works of separation did worse than predicting no change. They are those of ideal, clean faces, and can be many times the measured ones, above all on diamond, SiC and nitrides. Our DFT code often warns that a k-mesh, which is shifted off Γ, lacks the crystal's symmetry. For 107 bulk crystals with that warning, the HSE06 gaps were within 0.1 eV of VASP's. Its effect on the slabs is untested.", "warnings": ["Nothing tests how far the two crystals would react in time, or whether this interface could be grown. Other faces, endings or oxygen contents can give very different values."], "caution": "Some of these results are doubtful; see the notes after them.", "substrate": {"formula": "ScNiSb", "space_group": "F-43m", "lattice_lengths_A": [6.066, 6.066, 6.066], "face": "(100)", "cells_in_the_ending": 2, "outer_planes_before_relaxing": "Ni, Sc₂Sb₂ at 1.5 Å", "on_the_relaxed_bare_face": "each element's outermost atom lies at a depth of 0.0 Å for Ni, 1.1 Å for Sb and 1.2 Å for Sc", "hse06_gap_eV": 0.36, "r2scan_rvv10_gap_without_spin_orbit_coupling_eV": 0.35, "spin_orbit_coupling_included": true, "bare_ionisation_energy_eV": 3.83, "bare_electron_affinity_eV": 3.47}, "film": {"formula": "TiN", "space_group": "Fm-3m", "lattice_lengths_A": [4.233, 4.233, 4.233], "face": "(100)", "cells_in_the_ending": 1, "outer_planes_before_relaxing": "TiN, TiN at 2.1 Å", "on_the_relaxed_bare_face": "each element's outermost atom lies at a depth of 0.0 Å for N and 0.2 Å for Ti", "note": "The lattice lengths are the unstrained crystal's, and the bare levels the strained film's.", "bare_work_function_eV": 2.83}, "fit": "4 cells of TiN(100) on 2 of ScNiSb(100), with [01-1] along [001], in 36.8 Å² and 96 atoms; the film is strained by +1.3% and +1.3% in the plane and −0.3% along its normal", "values": {"electron_barrier_eV": 0.14, "hole_barrier_eV": 0.22, "work_of_separation_J_per_m2": 1.76, "shortest_distance_across_A": 1.82, "interface_dipole_eV": -0.78}, "standard_errors": {"electron_barrier_eV": 0.2, "hole_barrier_eV": 0.2, "interface_dipole_eV": 0.2}, "definitions": {"electron_barrier_eV": "The substrate's conduction edge less the Fermi level.", "hole_barrier_eV": "The Fermi level less the substrate's valence edge.", "work_of_separation_J_per_m2": "The energy to part the interface into two relaxed slabs, with the film still strained.", "shortest_distance_across_A": "The shortest distance between an atom of the substrate and one of the film.", "interface_dipole_eV": "How far joining raises the film's levels against the substrate's, from where a common vacuum level puts them.", "standard_errors": "Rough allowances for tied endings, a field in a slab, charge in r²SCAN's bands or a semimetal's gap on the k-mesh. They aren't statistical, and leave out the method's own error."}, "search": ["the learned potential PET-MAD, with D3's dispersion, relaxed 32 placings, and has a work of separation of 1.79 J/m² for this one", "ScNiSb(100) is made neutral by a partly filled outer plane, and ends, before relaxing and in 2 cells of its face, in Ni, Sc₂Sb₂ at 1.5 Å", "TiN ends, before relaxing and in one cell of its face, in TiN, TiN at 2.1 Å"], "other_endings": [], "bonding": "shortest distance across 1.82 Å (N–Ni, the film's atom first); contacts within 1.17 times their covalent radii and 0.7 Å of both atoms' shortest: N–Ni 2.7 per nm² at 1.82 Å, Ti–Sb 5.4 per nm² at 3.15 Å, Ti–Sc 5.4 per nm² at 3.31 Å", "structure": {"cell_A": [[4.289, 4.289, 0.0], [-4.289, 4.289, 0.0], [0.0, 0.0, 50.4]], "symbols": "Ni Sc Sb Sc Sb Ni Ni Sc Sb Sc Sb Ni Ni Sc Sb Sc Sb Ni Ni Sc Sb Sc Sb Ni Ni Sc Sb Sc Sb Ni Ni Sc Sb Sc Sb Ni Ni Sc Sb Sc Sb Ni Ni Sc Sb Sc Sb Ni Ti N Ti N Ti N Ti N Ti N Ti N Ti N Ti N Ti N Ti N Ti N Ti N Ti N Ti N Ti N Ti N Ti N Ti N Ti N Ti N Ti N Ti N Ti N Ti N", "substrate_atoms": 48, "positions_from_the_learned_potential_A": [[0.0, 6.43, 7.15], [2.13, 2.14, 8.39], [-0.0, 4.22, 8.27], [-2.14, 2.14, 8.39], [-0.0, 0.06, 8.26], [-2.14, 4.29, 9.88], [2.15, 4.29, 9.88], [0.0, 8.58, 11.35], [-2.14, 2.14, 11.38], [-0.0, 4.29, 11.35], [2.14, 2.14, 11.38], [-0.0, 6.43, 12.87], [-0.0, 2.14, 12.87], [2.14, 2.14, 14.38], [0.0, 4.29, 14.38], [-2.14, 2.14, 14.38], [-4.29, 4.29, 14.38], [-2.14, 4.29, 15.9], [2.14, 4.29, 15.9], [-4.29, 4.29, 17.42], [-2.14, 2.14, 17.42], [0.0, 4.29, 17.42], [-2.14, 6.43, 17.42], [-0.0, 6.43, 18.93], [0.0, 2.14, 18.93], [-2.14, 6.43, 20.45], [0.0, 4.29, 20.45], [-2.14, 2.14, 20.45], [0.0, 0.0, 20.45], [-2.14, 4.29, 21.96], [2.14, 4.29, 21.96], [-4.29, 4.29, 23.48], [-2.14, 2.14, 23.48], [0.0, 4.29, 23.48], [2.14, 2.14, 23.48], [0.0, 6.43, 25.0], [0.0, 2.14, 25.0], [2.14, 2.15, 26.51], [-0.0, 4.29, 26.48], [2.14, 6.44, 26.51], [4.29, 4.29, 26.48], [-2.15, 4.29, 27.99], [2.14, 4.29, 27.99], [-0.0, 8.53, 29.46], [-2.12, 2.15, 29.54], [-0.0, 4.35, 29.45], [2.11, 2.15, 29.54], [-0.01, 2.16, 30.95], [-0.01, 2.16, 43.08], [-2.15, 2.16, 43.25], [-2.15, 2.16, 41.09], [-0.01, 2.16, 41.11], [-0.01, 2.16, 39.02], [-2.15, 2.16, 38.99], [2.12, 6.45, 36.89], [-0.01, 2.16, 36.91], [-0.01, 2.16, 34.8], [-2.15, 2.16, 34.77], [2.11, 6.45, 32.71], [-0.01, 2.16, 32.78], [2.14, 4.3, 43.08], [-0.01, 4.31, 43.25], [-0.01, 4.31, 41.09], [2.14, 4.31, 41.11], [2.13, 4.31, 39.02], [-0.01, 4.31, 38.99], [-0.01, 4.32, 36.89], [2.13, 4.3, 36.92], [2.13, 4.3, 34.8], [-0.01, 4.3, 34.8], [-0.01, 4.35, 32.83], [2.13, 4.31, 32.72], [-2.15, 4.3, 43.08], [-0.01, 0.02, 43.25], [-0.01, 0.02, 41.09], [-2.15, 4.31, 41.11], [-2.16, 4.31, 39.02], [-0.01, 0.02, 38.99], [4.28, 4.3, 36.9], [-2.16, 4.3, 36.92], [-2.16, 4.3, 34.8], [-0.01, 0.02, 34.8], [-0.01, 8.55, 32.83], [-2.16, 4.3, 32.72], [-0.01, 6.45, 43.08], [2.14, 2.16, 43.25], [2.13, 2.16, 41.09], [-0.01, 6.45, 41.11], [-0.01, 6.45, 39.02], [2.14, 2.16, 38.99], [2.14, 2.16, 36.89], [-0.01, 6.45, 36.92], [-0.02, 6.45, 34.81], [2.13, 2.16, 34.78], [2.15, 2.16, 32.7], [-0.01, 6.45, 32.69]], "relaxed_positions_A": [[0.0, 6.43, 7.15], [2.13, 2.14, 8.39], [-0.0, 4.22, 8.27], [-2.14, 2.14, 8.39], [-0.0, 0.06, 8.26], [-2.14, 4.29, 9.88], [2.15, 4.29, 9.88], [0.0, 8.58, 11.35], [-2.14, 2.14, 11.38], [-0.0, 4.29, 11.35], [2.14, 2.14, 11.38], [0.0, 6.43, 12.87], [0.0, 2.14, 12.87], [2.14, 2.14, 14.38], [0.0, 4.29, 14.38], [-2.14, 2.14, 14.38], [-4.29, 4.29, 14.38], [-2.14, 4.29, 15.9], [2.14, 4.29, 15.9], [-4.29, 4.29, 17.42], [-2.14, 2.14, 17.42], [0.0, 4.29, 17.42], [-2.14, 6.43, 17.42], [0.0, 6.43, 18.93], [0.0, 2.14, 18.93], [-2.14, 6.43, 20.45], [0.0, 4.29, 20.45], [-2.14, 2.14, 20.45], [0.0, 0.0, 20.45], [-2.14, 4.29, 21.96], [2.14, 4.29, 21.96], [-4.29, 4.29, 23.48], [-2.14, 2.14, 23.48], [0.0, 4.29, 23.48], [2.14, 2.14, 23.48], [0.0, 6.43, 25.0], [0.0, 2.14, 25.0], [2.14, 2.15, 26.52], [-0.0, 4.29, 26.5], [2.15, 6.44, 26.52], [4.29, 4.29, 26.5], [-2.15, 4.29, 28.01], [2.14, 4.29, 28.01], [-0.0, 8.5, 29.5], [-2.12, 2.15, 29.56], [-0.0, 4.38, 29.5], [2.11, 2.15, 29.56], [-0.0, 2.15, 30.97], [-0.01, 2.15, 43.09], [-2.15, 2.16, 43.26], [-2.15, 2.15, 41.11], [-0.01, 2.15, 41.13], [-0.01, 2.16, 39.03], [-2.15, 2.16, 39.01], [2.13, 6.45, 36.91], [-0.01, 2.16, 36.92], [-0.01, 2.16, 34.8], [-2.15, 2.16, 34.78], [2.11, 6.44, 32.71], [-0.01, 2.16, 32.79], [2.14, 4.3, 43.09], [-0.01, 4.3, 43.26], [-0.01, 4.3, 41.11], [2.14, 4.3, 41.13], [2.14, 4.3, 39.03], [-0.01, 4.3, 39.01], [-0.01, 4.31, 36.91], [2.14, 4.3, 36.94], [2.14, 4.3, 34.83], [-0.01, 4.3, 34.8], [-0.01, 4.34, 32.81], [2.14, 4.3, 32.74], [-2.15, 4.3, 43.09], [-0.01, 0.01, 43.26], [-0.01, 0.01, 41.11], [-2.15, 4.3, 41.13], [-2.15, 4.3, 39.03], [-0.01, 0.01, 39.01], [4.28, 4.29, 36.91], [-2.15, 4.3, 36.94], [-2.15, 4.3, 34.83], [-0.01, 0.02, 34.8], [-0.01, 8.55, 32.81], [-2.15, 4.3, 32.74], [-0.01, 6.44, 43.09], [2.14, 2.16, 43.26], [2.14, 2.15, 41.11], [-0.01, 6.44, 41.13], [-0.01, 6.45, 39.03], [2.14, 2.16, 39.01], [2.14, 2.16, 36.91], [-0.01, 6.45, 36.94], [-0.01, 6.44, 34.85], [2.14, 2.16, 34.78], [2.16, 2.15, 32.71], [-0.01, 6.44, 32.7]], "largest_force_eV_per_A": 0.018}, "notes_on_the_results": {"warnings": ["Alone, the slab of ScNiSb has states deep in its gap, as a face that isn't fully reconstructed does. Its bare levels, the dipole and the work may therefore be far from a real surface's, and so may the line-up where the crystals hardly bond.", "The Fermi level has reached r²SCAN's own conduction band, whose carriers hold it back, so the barriers are less sure. The edges are read just behind the relaxed atoms."]}, "run_times": ["structure search with the learned potential PET-MAD and D3 (96 atoms): 114 s on 16 vCPUs (AMD EPYC).", "r²SCAN+rVV10 potentials and edges of a bulk crystal in our DFT code (3 atoms): 5 s on 16 vCPUs (AMD EPYC).", "HSE06 band edges of a bulk crystal in our DFT code (3 atoms): 17 s on 16 vCPUs (AMD EPYC).", "r²SCAN+rVV10 relaxation of a slab in our DFT code, 3 runs (48 to 96 atoms): 52 to 288 s each on 16 vCPUs (AMD EPYC).", "r²SCAN+rVV10 single point of a slab in our DFT code, 3 runs (48 to 96 atoms): 64 to 496 s each on 16 vCPUs (AMD EPYC, Intel Xeon)."]}